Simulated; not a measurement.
{"material": "perovskite SrTiO₃ with 6 Y for Sr and 6 Al for Ti in 8 formula units, with its cations in a quasi-random order, stress-free", "wanted": "its energy against competing phases", "series": ["perovskite SrTiO₃ with 6 M for Sr and 6 Al for Ti in 8 formula units, with its cations in a quasi-random order, stress-free: M changes", "perovskite SrTiO₃ with n times 1 Y for Sr and 1 Al for Ti, with its cations in a quasi-random order, stress-free: the share changes", "perovskite ATiO₃ with 6 Y for A and 6 Al for Ti in 8 formula units, with its cations in a quasi-random order, stress-free: A changes"], "method": "Plane-wave PAW DFT in VASP 6.6.1 (a patched build, r10), at 0 K and without spin, in a neutral periodic cell, Sr₂Y₆Ti₂Al₆O₂₄. It has a cutoff of 600 eV, mostly the GW potentials, a correction for Pulay stress, and 8 k-points, moved a quarter of a step off Γ. Its cations' order is the one in that cell whose pair correlations are nearest to a random alloy's. The learned potential PET-MAD searched for distortions from 34 shaken starts, and PBEsol relaxed its lowest 3 minima and went on from the lowest. As the cell repeats, its remaining Sr and Ti atoms form endless rows of sites under 4 Å apart. Each functional relaxed the atoms and the lattice itself, and went on downhill wherever a vibration at Γ was unstable, alone or with a strain, whose stiffness was taken from the learned potential. So only distortions with this cell's period were tried. Each other phase has its own search and relaxations, in a cell and on a k-mesh of its own. HSE06's energies are for the r²SCAN+rVV10 structures, as PBEsol's on a fine k-mesh plus the hybrid's change from it on a coarse one.", "definitions": "A formula unit is that of the undoped host, SrTiO₃, with its share of any added or missing atoms. Energies have no zero-point or thermal part, and no surfaces. A cell's framework is the bonds of the cations on Ti's sites, up to 1.3 times each one's mean length. The cell counts as its phase while it keeps most of the ideal framework's bonds, gains few others, and keeps roughly its shape, so it may be tilted, distorted, or rebuilt around a dopant. Coordinations are Hoppe's effective ones. Other compounds of these elements, which weren't tried, may lie lower.", "known_errors": ["These energies have no check against measurements for such oxides.", "In four cases, finer k-meshes moved these energies by up to 1.5 meV per formula unit (6% of that difference), and HSE06's by up to 4 meV (1% of that one).", "A doped cell is one arrangement, and not an average over them. So the arrangement, and the cell's shape, can decide the sign of a change, and of a trend with the share.", "The learned potential slightly favours polar forms. Of the first 135 cells that were searched again from another seed, two ended lower, by 1 and 4 meV per formula unit. "], "a_formula_unit_could_split_into": {"perovskite SrTiO₃": 0.25, "perovskite YAlO₃": 0.75}, "its energy over the compounds into which it could split, in meV per formula unit": {"r²SCAN+rVV10": 167.7, "PBEsol": 151.5, "LDA": 147.3, "HSE06": 174.1, "methods_agree_on_the_sign": "yes"}, "each_phase_in_r²SCAN+rVV10": {"perovskite": {"space_group": "Pm", "a_b_c_A": [3.763, 3.73, 3.743], "volume_per_formula_unit_A3": 52.53, "mean_bond_A_and_coordination": {"Sr": [2.574, 8.8], "Y": [2.401, 7.8], "Al": [1.909, 6.0], "Ti": [1.94, 6.0]}, "framework's_bonds": {"ideal": 48, "lost": 0, "new": 0}, "largest_shift_from_an_ideal_site_A": 0.58, "HSE06_gap_eV": 4.53}, "perovskite SrTiO₃": {"space_group": "Cc", "a_b_c_A": [3.899, 3.899, 3.894], "volume_per_formula_unit_A3": 59.2, "mean_bond_A_and_coordination": {"Sr": [2.743, 11.7], "Ti": [1.949, 5.9]}, "framework's_bonds": {"ideal": 24, "lost": 0, "new": 0}, "largest_shift_from_an_ideal_site_A": 0.13, "HSE06_gap_eV": 3.49}, "perovskite YAlO₃": {"space_group": "Pnma", "a_b_c_A": [3.705, 3.705, 3.681], "volume_per_formula_unit_A3": 50.53, "mean_bond_A_and_coordination": {"Y": [2.368, 7.5], "Al": [1.902, 6.0]}, "framework's_bonds": {"ideal": 24, "lost": 0, "new": 0}, "largest_shift_from_an_ideal_site_A": 0.45, "HSE06_gap_eV": 7.38}}, "run_times": ["a search with the learned potential PET-MAD, 3 runs (20 to 40 atoms): 88 to 157 s each on 16 vCPUs (AMD EPYC, Intel Xeon).", "PBEsol relaxation in VASP, 4 runs (40 atoms): 99 to 292 s each on 32 vCPUs (AMD EPYC, Intel Xeon).", "PBEsol forces on displaced atoms in VASP, 8 runs (40 atoms): 644 to 1,229 s each on 32 vCPUs (AMD EPYC, Intel Xeon).", "r²SCAN+rVV10 relaxation in VASP (40 atoms): 554 s on 32 vCPUs (AMD EPYC).", "PBEsol permittivity and Born charges by perturbation theory in VASP, 2 runs (40 atoms): 892 to 1,575 s each on 32 vCPUs (AMD EPYC).", "r²SCAN+rVV10 forces on displaced atoms in VASP, 3 runs (40 atoms): 636 to 966 s each on 32 vCPUs (AMD EPYC, Intel Xeon).", "r²SCAN+rVV10 relaxation under constant forces in VASP (40 atoms): 833 s on 32 vCPUs (AMD EPYC).", "r²SCAN+rVV10 levels on a fine mesh in VASP (40 atoms): 367 s on 32 vCPUs (AMD EPYC).", "PBEsol relaxation under constant forces in VASP (40 atoms): 159 s on 32 vCPUs (Intel Xeon).", "PBEsol levels on a fine mesh in VASP, 2 runs (40 atoms): 273 to 454 s each on 32 vCPUs (AMD EPYC, Intel Xeon).", "LDA relaxation in VASP (40 atoms): 285 s on 32 vCPUs (AMD EPYC).", "LDA forces on displaced atoms in VASP, 2 runs (40 atoms): 183 to 862 s each on 32 vCPUs (AMD EPYC).", "LDA permittivity and Born charges by perturbation theory in VASP (40 atoms): 870 s on 32 vCPUs (AMD EPYC).", "LDA relaxation under constant forces in VASP (40 atoms): 197 s on 32 vCPUs (AMD EPYC).", "LDA levels on a fine mesh in VASP (40 atoms): 273 s on 32 vCPUs (Intel Xeon).", "HSE06 single point in VASP, 3 runs (20 to 40 atoms): 238 to 848 s each on 32 vCPUs (AMD EPYC).", "dielectric-dependent hybrid single point in VASP (40 atoms): 540 s on 32 vCPUs (AMD EPYC).", "PBEsol relaxation in VASP, 4 runs (20 atoms): 72 to 316 s each on 16 vCPUs (AMD EPYC).", "PBEsol forces on displaced atoms in VASP, 4 runs (20 atoms): 243 to 1,289 s each on 16 vCPUs (AMD EPYC, Intel Xeon).", "r²SCAN+rVV10 relaxation in VASP, 3 runs (20 atoms): 293 to 1,237 s each on 16 vCPUs (AMD EPYC).", "PBEsol permittivity and Born charges by perturbation theory in VASP, 2 runs (20 atoms): 324 to 1,308 s each on 16 vCPUs (AMD EPYC).", "r²SCAN+rVV10 forces on displaced atoms in VASP, 5 runs (20 atoms): 353 to 840 s each on 16 vCPUs (AMD EPYC, Intel Xeon).", "LDA relaxation in VASP, 2 runs (20 atoms): 111 to 856 s each on 16 vCPUs (AMD EPYC).", "LDA forces on displaced atoms in VASP, 3 runs (20 atoms): 135 to 312 s each on 16 vCPUs (AMD EPYC, Intel Xeon).", "PBEsol levels on a fine mesh in VASP, 2 runs (20 atoms): 95 to 176 s each on 16 vCPUs (AMD EPYC)."]}